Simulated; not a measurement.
{"formula": "RaReH9", "space_group": "P6_3/mmc", "property": "effective masses", "method": {"name": "r²SCAN without spin–orbit coupling or phonons, as the bare bands' conductivity masses, averaged over each edge's carriers at 300 K", "program": "The DFT code and BoltzTraP2 26.3.1", "known_error": "In our tests against HSE06 with spin–orbit coupling, r²SCAN's mean masses were 8% off for the electrons of 12 semiconductors and 13% off for the holes of nine, which were mostly too light."}, "notes": ["A carrier's mass is the harmonic mean over directions.", "The distance to the next band is the least at one k-point, among the states within 0.1 eV of the edge.", "Spin–orbit coupling on its heavy atoms can change the masses markedly.", "Spin–orbit coupling splits a degenerate valence top, and can make the holes' density-of-states mass lighter.", "The remaining notes are on the crystal's structure and ground state.", "Nearly all the compounds of Ra from which the hull is built are copies of like elements' compounds, so a missing competing phase is likelier than usual.", "The gap in r²SCAN is typically 20 to 30% too narrow, by our tests.", "With spin–orbit coupling a gap in r²SCAN is usually too narrow, so it needn't be nearer the real one than the gap without."], "structure": {"cell": {"a": 5.315, "c": 9.908}, "sites": [["Ra", "2a", 0, 0, 0], ["Re", "2c", "1/3", "2/3", 0.25], ["H", "6h", 0.1531, 0.3062, 0.25], ["H", "12k", 0.4645, 0.929, 0.1293]], "relaxed_in": "r²SCAN", "starting_structure": "a guess, made by putting other elements into another crystal's structure, with its cell estimated from like compounds, by learned potentials and a fit to DFT's volumes"}, "values": {"electron_mass_mₑ": 1.4, "electron_masses_by_direction_mₑ": {"in the ab plane": 2.1, "along c": 0.81}, "electron_density_of_states_mass_mₑ": 1.5, "effective_density_of_conduction_states_at_300_K_per_cm3": 4.6e+19, "conduction_bottom_at": "Γ", "distance_to_the_next_conduction_band_eV": 0.9, "hole_mass_mₑ": 1.5, "hole_masses_by_direction_mₑ": {"in the ab plane": 1.9, "along c": 1.1}, "hole_density_of_states_mass_mₑ": 2.3, "effective_density_of_valence_states_at_300_K_per_cm3": 8.9e+19, "valence_top_at": "Γ", "distance_to_the_next_valence_band_eV": 0.0}, "ground_state": {"method": "r²SCAN", "program": "dft", "energy_above_hull_meV_per_atom": 0, "magnetic_order": "none"}, "notes_on_the_results": {"notes": ["Two bands meet at the valence top, to within 5 meV."]}, "run_times": {"this_property": ["r²SCAN single point with band energies (22 atoms, 75 k-points, bands at 30 k-points): 19 s on 4 vCPUs (Intel Xeon).", "r²SCAN single point with band energies, 4 runs (22 atoms, 75 k-points): from 5 s (bands at 99 k-points) to 24 s (bands at 320 k-points) on 16 vCPUs, summing to 51 s.", "BoltzTraP2, band interpolation and Boltzmann transport (22 atoms, 6 bands, 172 irreducible k-points): 6 s on 4 vCPUs (AMD EPYC).", "Together these used 15 vCPU-minutes."]}}